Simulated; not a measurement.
{"formula": "SrAcAl3O7", "space_group": "Cmm2", "property": "Bader charges", "method": {"name": "r²SCAN, with Bader's analysis of the density", "program": "our DFT code", "known_error": "In our tests on over 100 crystals, our DFT code's and VASP's mean charges of an element differed by 0.01 e in the median, and by about 0.3 e at most, in perchlorates, where our DFT code's match a calculation with all the electrons."}, "notes": ["Sites are numbered by element in the order of the structure's list, and are given only where an element's atoms differ by 0.05 e or more.", "A Bader charge is not an oxidation state: in a salt it's usually smaller, and in an alloy it also counts how the atoms share the space.", "Our own script averages the atoms' charges, and gives any maximum of the density on a bond between two like atoms of a non-metal or metalloid to those atoms.", "The values leave out spin–orbit coupling.", "The remaining notes are on the crystal's structure and ground state.", "The gap in r²SCAN is typically 20 to 30% too narrow, by our tests."], "structure": {"cell": {"a": 11.136, "b": 11.365, "c": 5.302}, "sites": [["Sr", "4d", 0.16, 0, 0], ["Al", "4c", 0.25, 0.25, 0.4847], ["Al", "4d", 0.355, 0, 0.4529], ["Al", "4e", 0, 0.1395, 0.525], ["Ac", "4e", 0, 0.3347, 0.9828], ["O", "2a", 0, 0, 0.6581], ["O", "2b", 0, 0.5, 0.3207], ["O", "4d", 0.3615, 0, 0.7803], ["O", "4e", 0, 0.1424, 0.1988], ["O", "8f", 0.1243, 0.2109, 0.6704], ["O", "8f", 0.2077, 0.3743, 0.3038]], "relaxed_in": "r²SCAN", "starting_structure": "a guess, made by putting other elements into another crystal's structure, and relaxing or resizing it with learned potentials"}, "values": {"mean_charges_e": {"Sr": 1.65, "Al": 2.55, "Ac": 2.34, "O": -1.66}, "charges_of_unlike_sites_e": {"O1": -1.69, "O2": -1.67, "O3": -1.61, "O4": -1.61, "O5": -1.68, "O6": -1.69}, "mean_basin_volumes_Å3": {"Sr": 17.0, "Al": 3.5, "Ac": 21.7, "O": 16.9}}, "ground_state": {"method": "r²SCAN", "program": "our DFT code", "energy_above_hull_meV_per_atom": 0, "magnetic_order": "none"}, "run_times": {"this_property": ["Our DFT code, r²SCAN single point with Bader charges (24 atoms, 128 k-points): 22 s on 16 vCPUs (AMD EPYC)."]}}